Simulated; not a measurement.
{"formula": "Ba2Pd4Si3", "space_group": "Cmce", "property": "Bader charges", "method": {"name": "r²SCAN, with Bader's analysis of the density", "program": "our DFT code", "known_error": "In our tests on over 100 crystals, our DFT code's and VASP's mean charges of an element differed by 0.01 e in the median, and by about 0.3 e at most, in perchlorates, where our DFT code's match a calculation with all the electrons."}, "notes": ["Sites are numbered by element in the order of the structure's list, and are given only where an element's atoms differ by 0.05 e or more.", "A Bader charge is not an oxidation state: in a salt it's usually smaller, and in an alloy it also counts how the atoms share the space.", "Our own script averages the atoms' charges, and gives any maximum of the density on a bond between two like atoms of a non-metal or metalloid to those atoms.", "Electrons between the atoms, as in an electride, count as an atom's unless the density has a maximum there."], "caution": "The crystal's structure or ground state is in some doubt; see the notes after the results.", "structure": {"cell": {"a": 5.552, "b": 16.995, "c": 7.687}, "sites": [["Ba", "8f", 0, 0.1057, 0.3962], ["Pd", "8e", 0.25, 0.4286, 0.25], ["Pd", "8f", 0, 0.2145, 0.0203], ["Si", "4a", 0, 0, 0], ["Si", "8e", 0.25, 0.2824, 0.25]], "relaxed_in": "r²SCAN", "starting_structure": "a guess, made by putting other elements into a known structure and scaling its cell"}, "values": {"mean_charges_e": {"Ba": 1.19, "Pd": -0.64, "Si": 0.07}, "charges_of_unlike_sites_e": {"Pd1": -0.59, "Pd2": -0.7, "Si1": -0.45, "Si2": 0.32}, "mean_basin_volumes_Å3": {"Ba": 23.6, "Pd": 20.5, "Si": 17.4}}, "ground_state": {"method": "r²SCAN", "program": "our DFT code", "energy_above_hull_meV_per_atom": 213, "magnetic_order": "none"}, "notes_on_the_results": {"notes": ["The remaining notes are on the crystal's structure and ground state.", "The crystal's relaxation moved far from the starting structure."]}, "run_times": {"this_property": ["Our DFT code, r²SCAN single point with Bader charges (18 atoms, 270 k-points): 20 s on 16 vCPUs (AMD EPYC)."]}}